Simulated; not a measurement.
{"title": "S dissolved in HfN, between its sites and at its vacancies", "series": ["Light impurities in HfN, at Hf vacancies", "Light impurities in HfN, at N vacancies", "Light impurities in HfN, between the sites", "S in conducting nitrides, at vacancies", "S in conducting nitrides, between the sites"], "method": "Plane-wave PAW DFT in VASP 6.6.1, in a neutral periodic cell of the ideal crystal, of fixed size, with no spin–orbit coupling. The supercells have no spin, though PBEsol tested the guest's main structures for a moment. The learned potentials PET-OMat-S 1.0 and PET-MAD-S 1.6 proposed structures and shaped the optimiser's steps, and give none of the values. r²SCAN relaxed them with quicker settings: a coarse 2×2×2 k-mesh, a smearing of 0.2 eV, a cutoff of 400 eV, and softer PAW datasets, some with fewer semicore shells. Those also gave the guest's force constants, by central differences with the host held still. Its final energies are single points at 500 eV, with the recommended or harder datasets, on a 6×6×6 mesh in the coarse mesh's density (Harris's energy), extrapolated from a smearing of 0.1 eV to none. For those each structure was given any symmetry that it had within 0.1 Å, and stretched to those datasets' lattice, which was relaxed at 800 eV. r²SCAN+rVV10, PBEsol and RPBE gave single points at those structures on the coarse mesh, stretched to each one's own lattice (for r²SCAN+rVV10 only to first order, by the pressure), and take r²SCAN's correction for the mesh and its force constants. Each relaxed its own gases and elements.", "search": "Each potential relaxed the guest from starts all over the crystal and within 2.8 Å of each vacancy, and shook the lowest forms. Forms with a neighbour of another element in the vacancy, and the guest at that neighbour's site, were also sought. r²SCAN screened the unlike low ones by single points, and relaxed the likeliest. A lower form can be missed, and the guest meets no other defect or guest. Twenty random cases were searched again, harder and from another seed but with the same potentials. They gave no lower interstitial, and one trap that was 0.04 eV lower. ", "definitions": "A solution energy is that of putting one guest atom in the crystal, in the lowest form found, and is positive where that costs energy. It's static unless it has the zero-point energies, of the guest and the gas alone. At a vacancy the guest may take the empty site or lie beside it, and the removed atom joins its own pure element (hexagonal close-packed Hf; N₂ gas), so those energies are lower in a crystal that is poor in that element, and the sites are not for one equilibrium. A binding energy is that gained when an interstitial guest meets a vacancy that is already there. A solubility is the guests per host atom in equilibrium with 1 bar of each named gas, for an ideal gas and guests that don't meet. Above about −2 it only says how far the guest's activity must fall for the solution to be dilute, and any compound that the guest forms with the host would cap it. Values at a temperature count the guest's own harmonic vibrations and its equivalent places, but not the host's vibrations, expansion, melting or changes of phase, which can be worth a decade or two. A relaxation volume is the defect's swelling of the crystal at a fixed shape: the rise in the cell's pressure times its volume, over the bulk modulus for an even scaling of the perfect crystal. A free crystal's can differ much where the crystal is anisotropic or its atoms shift under pressure, and a small one even in sign. The strain energy is roughly what the even swelling would release, and hasn't been taken off.", "known_errors": "We found no sound measurement for this sort of guest and host, so these values are unchecked. In tests, a still finer mesh moved solution and binding energies by up to 0.07 eV (6%) in eight cases, harder datasets at 600 eV by up to 0.04 eV (1%) in six, and a self-consistent density moved five solution energies by up to 0.03 eV (1%). Seventeen metals' vacancies were within 3% of a second program's. The fine mesh's own correction can be 0.6 eV (20 to 60%), so the other methods, which borrow it, aren't wholly independent. The cell's size wasn't tested. Relaxation volumes come from the coarse mesh, and were up to 12% off for five interstitials, and probably about 20% for copper's vacancy, though one doubtful test gave 50%.", "doubts": ["Some of these results are doubtful; see the notes after them."], "host": {"name": "HfN", "structure": "rock salt", "space_group": "Fm-3m (225)", "r²SCAN lattice constants, Å": [4.522, 4.522, 4.522], "r²SCAN bulk modulus, under a uniform stretch with no relaxation, GPa": 291, "supercell": "128 sites, about 13 Å or more from their images", "formation energy, eV per atom": {"r²SCAN": -1.92, "r²SCAN+rVV10": -2.01, "PBEsol": -1.9, "RPBE": -1.49}, "r²SCAN mean Bader charges, e": {"Hf": 1.97, "N": -1.97}}, "forms": {"as an interstitial": {"solution energy, eV": {"from S₂ gas": {"static": {"r²SCAN": 5.14, "r²SCAN+rVV10": 5.09, "PBEsol": 5.29, "RPBE": 5.17}, "with zero-point energies": {"r²SCAN": 5.2, "r²SCAN+rVV10": 5.15, "PBEsol": 5.35, "RPBE": 5.23}}, "from H₂S, leaving H₂": {"static": {"r²SCAN": 5.96, "r²SCAN+rVV10": 5.9, "PBEsol": 6.26, "RPBE": 5.94}, "with zero-point energies": {"r²SCAN": 5.9, "r²SCAN+rVV10": 5.85, "PBEsol": 6.2, "RPBE": 5.89}}}, "agreement": "r²SCAN, r²SCAN+rVV10, PBEsol and RPBE put the static solution energy from S₂ gas from 5.09 to 5.29 eV, a spread of 4% of r²SCAN's value.", "log₁₀ of the solubility in this form": {"under S₂": {"100 °C": {"r²SCAN": -74.2, "r²SCAN+rVV10": -73.5, "PBEsol": -76.3, "RPBE": -74.6}, "400 °C": {"r²SCAN": -43.0, "r²SCAN+rVV10": -42.6, "PBEsol": -44.2, "RPBE": -43.2}, "800 °C": {"r²SCAN": -28.5, "r²SCAN+rVV10": -28.3, "PBEsol": -29.2, "RPBE": -28.7}}, "under H₂S and H₂": {"100 °C": {"r²SCAN": -82.1, "r²SCAN+rVV10": -81.4, "PBEsol": -86.2, "RPBE": -81.9}, "400 °C": {"r²SCAN": -46.4, "r²SCAN+rVV10": -46.0, "PBEsol": -48.6, "RPBE": -46.3}, "800 °C": {"r²SCAN": -29.7, "r²SCAN+rVV10": -29.4, "PBEsol": -31.1, "RPBE": -29.6}}}, "r²SCAN's lowest form": {"form": "The guest is on a site of N, 0.02 Å from its centre. An atom of N (3.8 Å from the guest) lies off the sites, or shares one.", "guest's nearest atoms' distances, Å": {"Hf": [2.41, 2.43, 2.43, 2.43, 2.43, 2.43]}, "guest's Bader charge, e": -1.58, "guest's Bader volume, Å³": 17.3, "quanta of the guest's vibrations, meV": [54, 54, 55], "relaxation volume, Å³": 24.1, "strain energy of the fixed cell, eV": 0.36, "atoms around the guest (x y z from it, Å)": "Hf -0.06 0.06 -2.41; Hf -2.43 0.01 0.01; Hf -0.01 2.43 0.01; Hf -0.02 -2.43 0.06; Hf 2.43 0.02 0.06; Hf -0.02 0.02 2.43; N 2.26 -2.26 0.00; N -0.20 -2.45 -2.06; N 2.45 0.20 -2.06; N 2.25 0.00 2.30; N 0.00 -2.25 2.30; N -2.28 0.02 -2.26; N -0.02 2.28 -2.26; N -0.01 2.28 2.28; N -2.28 0.01 2.28; N 2.27 2.29 0.03; N -2.29 -2.27 0.03; N -2.28 2.28 0.01"}}, "at the Hf vacancy": {"lone vacancy's formation energy, eV": {"r²SCAN": 1.42, "r²SCAN+rVV10": 1.7, "PBEsol": 2.29, "RPBE": 1.2}, "solution energy, with the making of the vacancy, eV": {"from S₂ gas": {"static": {"r²SCAN": 4.63, "r²SCAN+rVV10": 4.66, "PBEsol": 5.32, "RPBE": 4.67}, "with zero-point energies": {"r²SCAN": 4.66, "r²SCAN+rVV10": 4.69, "PBEsol": 5.36, "RPBE": 4.71}}, "from H₂S, leaving H₂": {"static": {"r²SCAN": 5.44, "r²SCAN+rVV10": 5.47, "PBEsol": 6.29, "RPBE": 5.44}, "with zero-point energies": {"r²SCAN": 5.37, "r²SCAN+rVV10": 5.4, "PBEsol": 6.21, "RPBE": 5.37}}}, "binding energy, eV": {"static": {"r²SCAN": 1.93, "r²SCAN+rVV10": 2.13, "PBEsol": 2.27, "RPBE": 1.7}, "with zero-point energies": {"r²SCAN": 1.95, "r²SCAN+rVV10": 2.15, "PBEsol": 2.28, "RPBE": 1.72}}, "agreement": "r²SCAN, r²SCAN+rVV10, PBEsol and RPBE put the static binding energy from 1.70 to 2.27 eV, a spread of 30% of r²SCAN's value.", "log₁₀ of the vacancies per host atom that would trap half of the guests": {"100 °C": {"r²SCAN": -26.2, "r²SCAN+rVV10": -28.9, "PBEsol": -30.7, "RPBE": -23.1}, "400 °C": {"r²SCAN": -14.5, "r²SCAN+rVV10": -16.0, "PBEsol": -17.0, "RPBE": -12.8}, "800 °C": {"r²SCAN": -9.1, "r²SCAN+rVV10": -10.1, "PBEsol": -10.7, "RPBE": -8.1}}, "in r²SCAN": {"form": "The guest is on a site of Hf, 0.58 Å from its centre.", "guest's nearest atoms' distances, Å": {"N": [2.25, 2.6, 2.6, 2.6, 2.6], "Hf": [2.6, 2.6, 2.6, 2.6]}, "guest's Bader charge, e": -0.95, "guest's Bader volume, Å³": 16.8, "quanta of the guest's vibrations, meV": [38, 38, 48], "relaxation volume, Å³": 9.0, "strain energy of the fixed cell, eV": 0.05, "atoms around the guest (x y z from it, Å)": "N 0.00 2.25 0.00; Hf 0.00 1.54 2.10; Hf -2.10 1.54 0.00; Hf 2.10 1.54 0.00; Hf 0.00 1.54 -2.10; N 2.52 -0.66 0.00; N 0.00 -0.66 -2.52; N 0.00 -0.66 2.52; N -2.52 -0.66 0.00; N 0.00 -2.98 0.00; Hf 2.22 -0.60 2.22; Hf -2.22 -0.60 -2.22; Hf 2.22 -0.60 -2.22; Hf -2.22 -0.60 2.22"}}, "at the N vacancy": {"lone vacancy's formation energy, eV": {"r²SCAN": 3.41, "r²SCAN+rVV10": 3.6, "PBEsol": 3.45, "RPBE": 2.6}, "solution energy, with the making of the vacancy, eV": {"from S₂ gas": {"static": {"r²SCAN": 2.64, "r²SCAN+rVV10": 2.62, "PBEsol": 2.37, "RPBE": 2.28}, "with zero-point energies": {"r²SCAN": 2.7, "r²SCAN+rVV10": 2.68, "PBEsol": 2.43, "RPBE": 2.34}}, "from H₂S, leaving H₂": {"static": {"r²SCAN": 3.46, "r²SCAN+rVV10": 3.43, "PBEsol": 3.34, "RPBE": 3.05}, "with zero-point energies": {"r²SCAN": 3.4, "r²SCAN+rVV10": 3.38, "PBEsol": 3.29, "RPBE": 3.0}}}, "binding energy, eV": {"static": {"r²SCAN": 5.91, "r²SCAN+rVV10": 6.07, "PBEsol": 6.37, "RPBE": 5.49}, "with zero-point energies": {"r²SCAN": 5.91, "r²SCAN+rVV10": 6.07, "PBEsol": 6.37, "RPBE": 5.49}}, "agreement": "r²SCAN, r²SCAN+rVV10, PBEsol and RPBE put the static binding energy from 5.49 to 6.37 eV, a spread of 15% of r²SCAN's value.", "log₁₀ of the vacancies per host atom that would trap half of the guests": {"100 °C": {"r²SCAN": -78.7, "r²SCAN+rVV10": -80.9, "PBEsol": -84.9, "RPBE": -73.1}, "400 °C": {"r²SCAN": -43.2, "r²SCAN+rVV10": -44.4, "PBEsol": -46.6, "RPBE": -40.0}, "800 °C": {"r²SCAN": -26.7, "r²SCAN+rVV10": -27.4, "PBEsol": -28.8, "RPBE": -24.7}}, "in r²SCAN": {"form": "The guest is on a site of N, 0.0 Å from its centre.", "guest's nearest atoms' distances, Å": {"Hf": [2.42, 2.42, 2.42, 2.42, 2.42, 2.42]}, "guest's Bader charge, e": -1.59, "guest's Bader volume, Å³": 17.1, "quanta of the guest's vibrations, meV": [55, 55, 55], "relaxation volume, Å³": 10.7, "strain energy of the fixed cell, eV": 0.07, "atoms around the guest (x y z from it, Å)": "Hf -2.42 0.00 0.00; Hf 0.00 -2.42 0.00; Hf 0.00 0.00 2.42; Hf 0.00 0.00 -2.42; Hf 0.00 2.42 0.00; Hf 2.42 0.00 0.00; N 0.00 2.27 2.27; N 0.00 -2.27 -2.27; N 2.27 0.00 2.27; N 2.27 -2.27 0.00; N -2.27 0.00 -2.27; N -2.27 2.27 0.00; N 2.27 2.27 0.00; N 2.27 0.00 -2.27; N 0.00 2.27 -2.27; N -2.27 -2.27 0.00; N -2.27 0.00 2.27; N 0.00 -2.27 2.27"}}}, "notes_on_the_results": {"doubts": ["In the lowest interstitial at least one of the host's atoms has left its own site, which may take a high barrier. The values assume that such an atom stays near, though it may go off altogether and leave the guest with a vacancy. By the quicker settings, the guest in the undisturbed crystal lies about 3.2 eV higher, and would have a higher solution energy, a stronger binding to vacancies and perhaps a lower barrier, by up to that much.", "The fixed cell holds 0.36 eV of strain with the lowest interstitial, and in a larger one its energy would probably be lower by half of that or more."]}, "run_times": ["a perfect crystal, relaxed in r²SCAN in VASP, 3 runs (2 atoms): 105 to 262 s each on 32 vCPUs (AMD EPYC, Intel Xeon).", "a perfect crystal, relaxed in PBEsol in VASP, 2 runs (2 atoms): 87 to 167 s each on 32 vCPUs (AMD EPYC).", "a perfect crystal, relaxed in RPBE in VASP, 2 runs (2 atoms): 69 to 115 s each on 32 vCPUs (AMD EPYC).", "a perfect crystal, relaxed in r²SCAN+rVV10 in VASP, 2 runs (2 atoms): 176 to 200 s each on 32 vCPUs (AMD EPYC).", "a reference gas, relaxed in r²SCAN in VASP, with its vibrations, 4 runs (2 to 3 atoms): 197 to 384 s each on 16 vCPUs (AMD EPYC).", "a reference gas, relaxed in PBEsol in VASP, with its vibrations, 4 runs (2 to 3 atoms): 131 to 232 s each on 16 vCPUs (AMD EPYC).", "a reference gas, relaxed in RPBE in VASP, with its vibrations, 4 runs (2 to 3 atoms): 90 to 222 s each on 16 vCPUs (AMD EPYC, Intel Xeon).", "a reference gas, relaxed in r²SCAN+rVV10 in VASP, with its vibrations, 4 runs (2 to 3 atoms): 550 to 1,448 s each on 16 vCPUs (AMD EPYC, Intel Xeon).", "single points in r²SCAN and r²SCAN+rVV10 in VASP, with Bader charges by critic2, and r²SCAN's levels on the fine mesh, 7 runs (127 to 129 atoms): 4,590 to 7,785 s each on 32 vCPUs (AMD EPYC, Intel Xeon).", "a PBEsol single point in VASP, on the coarse mesh, 7 runs (127 to 129 atoms): 1,061 to 2,064 s each on 16 vCPUs (AMD EPYC, Intel Xeon).", "a RPBE single point in VASP, on the coarse mesh, 7 runs (127 to 129 atoms): 1,411 to 1,927 s each on 16 vCPUs (AMD EPYC).", "a search for forms and paths with the learned potential PET-OMat-S 1.0, which only proposes structures (129 atoms): 2,929 s on 8 vCPUs (AMD EPYC).", "a search for forms and paths with the learned potential PET-MAD-S 1.6, which only proposes structures (129 atoms): 2,662 s on 8 vCPUs (AMD EPYC).", "the choice of the next runs, with any further paths from the learned potential PET-OMat-S 1.0, 9 runs: 2 to 8 s each on 4 vCPUs (AMD EPYC, Intel Xeon).", "a r²SCAN single point in VASP, to screen a proposed structure, 33 runs (128 to 129 atoms): 548 to 2,442 s each on 16 vCPUs (AMD EPYC, Intel Xeon).", "a r²SCAN relaxation in VASP, with the guest's force constants, 6 runs (128 to 129 atoms): 2,314 to 4,509 s each on 32 vCPUs (AMD EPYC, Intel Xeon).", "a r²SCAN search for a saddle in VASP, with the guest's force constants and a descent to its ends, 2 runs (129 atoms): 2,519 to 3,567 s each on 32 vCPUs (AMD EPYC, Intel Xeon).", "a r²SCAN search for a saddle in VASP, from an elastic band, with the guest's force constants and a descent to its ends, 2 runs (129 atoms): 21,804 to 45,884 s each on 32 vCPUs (AMD EPYC).", "PBEsol single points in VASP, with and without spin, 4 runs (128 to 129 atoms): 1,662 to 2,131 s each on 16 vCPUs (AMD EPYC).", "a search for single sites' forms with the learned potential PET-MAD-S 1.6, which only proposes structures, 2 runs (127 atoms): 495 to 572 s each on 4 vCPUs (AMD EPYC).", "a search for single sites' forms with the learned potential PET-OMat-S 1.0, which only proposes structures, 2 runs (127 atoms): 479 to 547 s each on 4 vCPUs (AMD EPYC).", "a r²SCAN relaxation in VASP, 2 runs (127 atoms): 927 to 1,387 s each on 32 vCPUs (AMD EPYC).", "a search for the guest's forms at a vacancy with the learned potential PET-OMat-S 1.0, which only proposes structures, 4 runs (128 atoms): 141 to 209 s each on 8 vCPUs (AMD EPYC, Intel Xeon).", "a search for the guest's forms at a vacancy with the learned potential PET-MAD-S 1.6, which only proposes structures, 2 runs (128 atoms): 152 to 169 s each on 8 vCPUs (AMD EPYC)."]}